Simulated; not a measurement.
{"material": "Pnma Na₂S₅(110) on F-43m BAs(110)", "family": "junctions of semiconductors and insulators", "design": {"substrate": "BAs", "film": "Na2S5", "fit": 1}, "method": "One abrupt interface between two stoichiometric slabs in vacuum, at 0 K, with the film strained to the substrate. Indices are on the axes of each space group's standard setting. Each crystal was relaxed beforehand in r²SCAN+rVV10 in VASP. The learned potential PET-MAD ranked its faces and endings, and with D3 chose the arrangement, and but for magnetic metals and some other magnets set the film's thinning and inner displacements and each slab's far face, which DFT holds as they are. r²SCAN+rVV10 in our DFT code (PAW, 480 eV, dipole correction) relaxed up to 6 Å on each side of the interface, and the same atoms of each slab alone, for up to three pairs of endings. The values are those of the pair with the highest work of separation less the cost of its two cuts, which is the potential's less what the bare slabs gain in DFT. Band edges are those of the unstrained bulk crystals in HSE06, plus any spin–orbit shift from r²SCAN in VASP, lined up by the atoms' potentials in each slab's middle, and followed to the interface along any field there.", "check_against_measurements": {"summary": "The valence offsets were compared with published measurements on 103 pairs, whatever face was measured, and the conduction offsets on 40, many of them derived from measured gaps. They were 0.91 and 0.93 eV off (root mean square). Half of the valence offsets were within 0.38 eV, but 19 missed by over 1 eV, and the worst by 3.9 eV. Sorted afterwards, those with a face that is said to be made neutral by a partly filled plane, or with a warning of a field, did no better than predicting no change, and those with a gap of over 6 eV were about 1.2 eV off. The work and the dipole are unchecked. About a fifth of the library was added after this comparison: most of its magnets, ordered alloys and semimetals, every crystal of over 24 atoms, and those with Pr, Nd or a noble gas.", "properties": {"valence offset": {"bar": "missed, with a mean error in a change of 0.92 eV, against a bar of 0.35 and 1.76 for predicting no change", "least_change_taken_as_resolved": "0.95 eV"}, "conduction offset": {"bar": "missed, with a mean error in a change of 0.70 eV, against a bar of 0.35 and 1.42 for predicting no change", "least_change_taken_as_resolved": "0.95 eV"}}}, "known_limit": "Our DFT code often warns that a k-mesh, which is shifted off Γ, lacks the crystal's symmetry. For 107 bulk crystals with that warning, the HSE06 gaps were within 0.1 eV of VASP's. Its effect on the slabs is untested.", "warnings": ["Only those faces of Na₂S₅ that have small cells were tried, so it may have one of lower energy.", "Nothing tests how far the two crystals would react in time, or whether this interface could be grown. Other faces, endings or oxygen contents can give very different values."], "caution": "Some of these results are doubtful; see the notes after them.", "substrate": {"formula": "BAs", "space_group": "F-43m", "lattice_lengths_A": [4.78, 4.78, 4.78], "face": "(110)", "cells_in_the_ending": 1, "outer_planes_before_relaxing": "BAs, BAs at 1.7 Å", "on_the_relaxed_bare_face": "each element's outermost atom lies at a depth of 0.0 Å for As and 0.5 Å for B", "hse06_gap_eV": 1.75, "r2scan_rvv10_gap_without_spin_orbit_coupling_eV": 1.34, "spin_orbit_coupling_included": true, "bare_ionisation_energy_eV": 5.45, "bare_electron_affinity_eV": 3.69}, "film": {"formula": "Na2S5", "space_group": "Pnma", "lattice_lengths_A": [7.573, 14.385, 5.74], "face": "(110)", "cells_in_the_ending": 1, "outer_planes_before_relaxing": "NaS, S at 0.9 Å, S₃ at 1.5 Å, Na₂ at 2.2 Å (the cut goes through a plane of NaS₂, and leaves it partly filled, with NaS)", "on_the_relaxed_bare_face": "each element's outermost atom lies at a depth of 0.0 Å for S and 0.3 Å for Na", "note": "The lattice lengths are the unstrained crystal's, and the bare levels the strained film's.", "hse06_gap_eV": 2.78, "r2scan_rvv10_gap_without_spin_orbit_coupling_eV": 1.96, "spin_orbit_coupling_included": false, "bare_ionisation_energy_eV": 5.14, "bare_electron_affinity_eV": 2.36}, "fit": "1 cell of Na₂S₅(110) on 6 of BAs(110), with [001] along [1-1-2], in 97.0 Å² and 252 atoms; the film is strained by +2.0% and +1.9% in the plane and −1.3% along its normal", "values": {"valence_offset_eV": -0.59, "conduction_offset_eV": 0.44, "work_of_separation_J_per_m2": 0.52, "shortest_distance_across_A": 1.9, "interface_dipole_eV": -0.89, "alignment": "straddling (type I), with the lower conduction edge in BAs and the higher valence edge in BAs"}, "standard_errors": {}, "definitions": {"valence_offset_eV": "The film's valence edge less the substrate's.", "conduction_offset_eV": "The film's conduction edge less the substrate's.", "work_of_separation_J_per_m2": "The energy to part the interface into two relaxed slabs, with the film still strained.", "shortest_distance_across_A": "The shortest distance between an atom of the substrate and one of the film.", "interface_dipole_eV": "How far joining raises the film's levels against the substrate's, from where a common vacuum level puts them."}, "search": ["the learned potential PET-MAD, with D3's dispersion, relaxed 32 placings, and has a work of separation of 0.58 J/m² for this one", "BAs ends, before relaxing and in one cell of its face, in BAs, BAs at 1.7 Å", "Na₂S₅ ends, before relaxing and in one cell of its face, in NaS, S at 0.9 Å, S₃ at 1.5 Å, Na₂ at 2.2 Å (the cut goes through a plane of NaS₂, and leaves it partly filled, with NaS)"], "other_endings": [], "bonding": "shortest distance across 1.90 Å (S–B, the film's atom first); contacts within 1.17 times their covalent radii and 0.7 Å of both atoms' shortest: S–B 2.1 per nm² at 1.90–1.94 Å, S–As 1.0 per nm² at 2.30 Å, Na–As 4.1 per nm² at 3.10–3.26 Å", "structure": {"cell_A": [[3.38, 4.78, 0.0], [-13.521, 9.561, 0.0], [0.0, 0.0, 57.6]], "symbols": "B As B As B As B As B As B As B As B As B As B As B As B As B As B As B As B As B As B As B As B As B As B As B As B As B As B As B As B As B As B As B As B As B As B As B As B As B As B As B As B As B As B As B As B As B As B As B As B As B As B As B As B As B As B As B As B As B As B As B As B As B As B As B As B As B As B As B As B As B As B As B As B As B As B As B As B As B As B As B As B As B As B As B As B As S Na S S S S Na Na S S S S S Na Na S S S S S Na Na S S S S S Na Na S S S S S Na Na S S S S S Na Na S S S S S Na Na S S S S S Na Na S S S S S Na Na S S S S S Na Na S S S S S Na Na S S S S Na S", "substrate_atoms": 168, "positions_from_the_learned_potential_A": [[-8.45, 11.68, 7.36], [-10.14, 10.68, 6.84], [-10.14, 14.34, 8.66], [-11.83, 8.39, 8.68], [-8.45, 11.94, 10.38], [-10.14, 10.75, 10.37], [-10.14, 9.56, 12.06], [-8.45, 13.15, 12.06], [-8.45, 11.95, 13.75], [-10.14, 10.76, 13.75], [-10.14, 9.56, 15.44], [-11.83, 8.37, 15.44], [-8.45, 11.95, 17.13], [-10.14, 10.76, 17.13], [-10.14, 14.34, 18.82], [-11.83, 8.37, 18.82], [-8.45, 11.95, 20.51], [-10.14, 10.76, 20.51], [-10.14, 9.56, 22.2], [-11.83, 8.37, 22.2], [-8.45, 11.95, 23.89], [-10.14, 10.76, 23.89], [-10.13, 9.55, 25.56], [-11.83, 8.37, 25.55], [-8.44, 11.92, 27.21], [-10.14, 10.73, 27.25], [-10.04, 9.52, 28.93], [-11.84, 8.41, 28.83], [-5.07, 6.9, 7.36], [-6.76, 5.9, 6.84], [-6.76, 9.56, 8.66], [-5.07, 8.39, 8.68], [-5.07, 7.16, 10.38], [-6.76, 5.97, 10.37], [-6.76, 4.78, 12.06], [-5.07, 8.37, 12.06], [-5.07, 7.17, 13.75], [-6.76, 5.98, 13.75], [-6.76, 4.78, 15.44], [-5.07, 8.37, 15.44], [-5.07, 7.17, 17.13], [-6.76, 5.98, 17.13], [-6.76, 9.56, 18.82], [-5.07, 8.37, 18.82], [-5.07, 7.17, 20.51], [-6.76, 5.98, 20.51], [-6.76, 4.78, 22.2], [-5.07, 8.37, 22.2], [-5.07, 7.17, 23.89], [-6.76, 5.98, 23.89], [-3.38, 9.55, 25.56], [-5.07, 8.35, 25.58], [-5.06, 7.17, 27.29], [-6.75, 5.99, 27.26], [-3.4, 9.28, 28.6], [-5.09, 8.31, 29.1], [-8.45, 6.9, 7.36], [-6.76, 10.68, 6.84], [-10.14, 9.56, 8.66], [-8.45, 8.39, 8.68], [-8.45, 7.16, 10.38], [-6.76, 10.75, 10.37], [-6.76, 9.56, 12.06], [-8.45, 8.37, 12.06], [-8.45, 7.17, 13.75], [-6.76, 10.76, 13.75], [-6.76, 9.56, 15.44], [-8.45, 8.37, 15.44], [-8.45, 7.17, 17.13], [-6.76, 10.76, 17.13], [-10.14, 9.56, 18.82], [-8.45, 8.37, 18.82], [-8.45, 7.17, 20.51], [-6.76, 10.76, 20.51], [-6.76, 9.56, 22.2], [-8.45, 8.37, 22.2], [-8.45, 7.17, 23.89], [-6.76, 10.76, 23.89], [-6.76, 9.55, 25.56], [-8.45, 8.35, 25.58], [-8.44, 7.15, 27.27], [-6.74, 10.77, 27.25], [-6.76, 9.29, 28.6], [-8.42, 8.23, 29.04], [-1.69, 6.9, 7.36], [-3.38, 5.9, 6.84], [-3.38, 9.56, 8.66], [-5.07, 3.61, 8.68], [-1.69, 7.16, 10.38], [-3.38, 5.97, 10.37], [-3.38, 4.78, 12.06], [-1.69, 8.37, 12.06], [-1.69, 7.17, 13.75], [-3.38, 5.98, 13.75], [-3.38, 4.78, 15.44], [-5.07, 3.59, 15.44], [-1.69, 7.17, 17.13], [-3.38, 5.98, 17.13], [-3.38, 9.56, 18.82], [-5.07, 3.59, 18.82], [-1.69, 7.17, 20.51], [-3.38, 5.98, 20.51], [-3.38, 4.78, 22.2], [-5.07, 3.59, 22.2], [-1.69, 7.17, 23.89], [-3.38, 5.98, 23.89], [-3.39, 4.78, 25.6], [-1.69, 8.36, 25.57], [-1.72, 7.16, 27.24], [-3.39, 5.97, 27.32], [-3.42, 4.75, 28.98], [-1.73, 8.25, 29.01], [-11.83, 11.68, 7.36], [-0.0, 1.12, 6.84], [-0.0, 4.78, 8.66], [1.69, 3.61, 8.68], [-11.83, 11.94, 10.38], [0.0, 1.19, 10.37], [0.0, 0.0, 12.06], [1.69, 3.59, 12.06], [1.69, 2.39, 13.75], [0.0, 1.2, 13.75], [0.0, 0.0, 15.44], [1.69, 3.59, 15.44], [-11.83, 11.95, 17.13], [0.0, 1.2, 17.13], [-0.0, 4.78, 18.82], [1.69, 3.59, 18.82], [1.69, 2.39, 20.51], [0.0, 1.2, 20.51], [0.0, 0.0, 22.2], [1.69, 3.59, 22.2], [1.69, 2.39, 23.89], [-0.0, 1.2, 23.89], [0.0, 0.0, 25.56], [1.69, 3.59, 25.57], [-11.81, 11.94, 27.26], [-0.01, 1.25, 27.25], [-10.22, 14.15, 28.6], [1.66, 3.57, 29.02], [-1.69, 2.12, 7.36], [-0.0, 5.9, 6.84], [-3.38, 4.78, 8.66], [-1.69, 3.61, 8.68], [-1.69, 2.38, 10.38], [0.0, 5.97, 10.37], [0.0, 4.78, 12.06], [-1.69, 3.59, 12.06], [-1.69, 2.39, 13.75], [0.0, 5.98, 13.75], [0.0, 4.78, 15.44], [-1.69, 3.59, 15.44], [-1.69, 2.39, 17.13], [0.0, 5.98, 17.13], [-3.38, 4.78, 18.82], [-1.69, 3.59, 18.82], [-1.69, 2.39, 20.51], [0.0, 5.98, 20.51], [0.0, 4.78, 22.2], [-1.69, 3.59, 22.2], [-1.69, 2.39, 23.89], [-0.0, 5.98, 23.89], [0.0, 4.78, 25.57], [-1.7, 3.59, 25.58], [-1.71, 2.42, 27.28], [-0.02, 6.01, 27.27], [-0.05, 4.54, 28.62], [-1.71, 3.52, 29.08], [2.85, 4.13, 50.76], [-11.39, 9.88, 50.41], [-0.36, 1.17, 49.82], [-10.09, 12.19, 49.43], [-5.08, 9.54, 49.3], [-8.0, 11.91, 49.45], [-7.7, 8.98, 48.46], [0.72, 6.6, 48.34], [-7.52, 6.06, 48.04], [-10.57, 8.5, 48.12], [-5.46, 5.67, 48.04], [0.77, 3.79, 47.49], [-1.76, 7.15, 47.34], [-12.66, 10.35, 47.26], [-4.45, 8.12, 46.81], [-0.94, 3.09, 46.56], [-4.99, 4.27, 46.57], [2.27, 3.85, 46.04], [-6.84, 9.58, 45.94], [-10.27, 11.58, 45.95], [-7.4, 12.35, 45.35], [-2.4, 5.21, 45.31], [-7.95, 8.35, 44.7], [-11.34, 10.34, 44.69], [-6.97, 6.5, 44.63], [0.24, 6.14, 44.19], [-3.77, 7.33, 44.06], [-0.23, 2.19, 44.02], [-5.61, 9.59, 43.36], [-3.0, 3.21, 43.3], [-5.47, 6.53, 43.2], [0.67, 4.68, 42.76], [-7.76, 11.42, 42.68], [2.72, 4.34, 42.66], [-10.58, 10.98, 42.03], [-2.13, 8.6, 42.03], [-10.35, 8.07, 41.42], [0.13, 0.98, 41.39], [-8.31, 7.72, 41.3], [-2.16, 5.87, 40.88], [-4.64, 9.19, 40.76], [-2.03, 2.81, 40.71], [-7.42, 10.22, 40.05], [-3.87, 5.1, 40.01], [-7.9, 6.27, 39.87], [-0.68, 5.91, 39.44], [-9.82, 11.63, 39.38], [0.3, 4.06, 39.36], [3.16, 4.85, 38.73], [-5.29, 7.24, 38.73], [-10.88, 10.43, 38.08], [-0.75, 2.85, 38.07], [-9.9, 8.58, 38.02], [-2.69, 8.21, 37.58], [-6.71, 9.4, 37.45], [-3.16, 4.26, 37.41], [-8.54, 11.66, 36.75], [-5.93, 5.29, 36.69], [-8.41, 8.6, 36.58], [-2.26, 6.75, 36.15], [-10.69, 13.5, 36.06], [-0.2, 6.57, 36.07], [0.03, 3.59, 35.43], [-5.04, 10.62, 35.43], [-13.2, 9.98, 34.67], [-2.8, 3.18, 34.75], [-11.13, 9.59, 34.83], [-4.9, 7.93, 34.1], [-7.55, 11.12, 34.07], [-4.87, 4.98, 34.09], [-10.21, 11.97, 33.77], [-6.63, 7.09, 33.4], [-10.57, 8.26, 33.37], [-3.58, 8.18, 32.51], [0.55, 5.23, 33.05], [-2.74, 6.32, 32.1], [-3.38, 2.65, 31.56], [-7.89, 9.04, 32.04], [-0.35, 3.52, 32.42], [-3.98, 5.3, 30.74], [1.12, 2.21, 31.91], [-8.51, 11.77, 30.63], [2.87, 4.75, 31.65], [-10.13, 10.49, 30.55]], "relaxed_positions_A": [[-8.45, 11.68, 7.36], [-10.14, 10.68, 6.84], [-10.14, 14.34, 8.66], [-11.83, 8.39, 8.68], [-8.45, 11.94, 10.38], [-10.14, 10.75, 10.37], [-10.14, 9.56, 12.06], [-8.45, 13.15, 12.06], [-8.45, 11.95, 13.75], [-10.14, 10.76, 13.75], [-10.14, 9.56, 15.44], [-11.83, 8.37, 15.44], [-8.45, 11.95, 17.13], [-10.14, 10.76, 17.13], [-10.14, 14.34, 18.82], [-11.83, 8.37, 18.82], [-8.45, 11.95, 20.51], [-10.14, 10.76, 20.51], [-10.14, 9.56, 22.2], [-11.83, 8.37, 22.2], [-8.45, 11.95, 23.89], [-10.14, 10.76, 23.89], [-10.13, 9.55, 25.57], [-11.83, 8.38, 25.56], [-8.43, 11.93, 27.21], [-10.13, 10.74, 27.26], [-10.02, 9.51, 28.93], [-11.83, 8.42, 28.84], [-5.07, 6.9, 7.36], [-6.76, 5.9, 6.84], [-6.76, 9.56, 8.66], [-5.07, 8.39, 8.68], [-5.07, 7.16, 10.38], [-6.76, 5.97, 10.37], [-6.76, 4.78, 12.06], [-5.07, 8.37, 12.06], [-5.07, 7.17, 13.75], [-6.76, 5.98, 13.75], [-6.76, 4.78, 15.44], [-5.07, 8.37, 15.44], [-5.07, 7.17, 17.13], [-6.76, 5.98, 17.13], [-6.76, 9.56, 18.82], [-5.07, 8.37, 18.82], [-5.07, 7.17, 20.51], [-6.76, 5.98, 20.51], [-6.76, 4.78, 22.2], [-5.07, 8.37, 22.2], [-5.07, 7.17, 23.89], [-6.76, 5.98, 23.89], [-3.38, 9.55, 25.56], [-5.06, 8.35, 25.59], [-5.06, 7.16, 27.29], [-6.74, 5.98, 27.27], [-3.39, 9.25, 28.6], [-5.09, 8.29, 29.13], [-8.45, 6.9, 7.36], [-6.76, 10.68, 6.84], [-10.14, 9.56, 8.66], [-8.45, 8.39, 8.68], [-8.45, 7.16, 10.38], [-6.76, 10.75, 10.37], [-6.76, 9.56, 12.06], [-8.45, 8.37, 12.06], [-8.45, 7.17, 13.75], [-6.76, 10.76, 13.75], [-6.76, 9.56, 15.44], [-8.45, 8.37, 15.44], [-8.45, 7.17, 17.13], [-6.76, 10.76, 17.13], [-10.14, 9.56, 18.82], [-8.45, 8.37, 18.82], [-8.45, 7.17, 20.51], [-6.76, 10.76, 20.51], [-6.76, 9.56, 22.2], [-8.45, 8.37, 22.2], [-8.45, 7.17, 23.89], [-6.76, 10.76, 23.89], [-6.75, 9.54, 25.56], [-8.44, 8.35, 25.59], [-8.42, 7.15, 27.27], [-6.74, 10.77, 27.25], [-6.75, 9.28, 28.58], [-8.41, 8.23, 29.07], [-1.69, 6.9, 7.36], [-3.38, 5.9, 6.84], [-3.38, 9.56, 8.66], [-5.07, 3.61, 8.68], [-1.69, 7.16, 10.38], [-3.38, 5.97, 10.37], [-3.38, 4.78, 12.06], [-1.69, 8.37, 12.06], [-1.69, 7.17, 13.75], [-3.38, 5.98, 13.75], [-3.38, 4.78, 15.44], [-5.07, 3.59, 15.44], [-1.69, 7.17, 17.13], [-3.38, 5.98, 17.13], [-3.38, 9.56, 18.82], [-5.07, 3.59, 18.82], [-1.69, 7.17, 20.51], [-3.38, 5.98, 20.51], [-3.38, 4.78, 22.2], [-5.07, 3.59, 22.2], [-1.69, 7.17, 23.89], [-3.38, 5.98, 23.89], [-3.39, 4.79, 25.6], [-1.69, 8.36, 25.58], [-1.72, 7.16, 27.24], [-3.39, 5.96, 27.33], [-3.41, 4.73, 29.0], [-1.72, 8.21, 29.06], [-11.83, 11.68, 7.36], [-0.0, 1.12, 6.84], [-0.0, 4.78, 8.66], [1.69, 3.61, 8.68], [-11.83, 11.94, 10.38], [0.0, 1.19, 10.37], [0.0, 0.0, 12.06], [1.69, 3.59, 12.06], [1.69, 2.39, 13.75], [0.0, 1.2, 13.75], [0.0, 0.0, 15.44], [1.69, 3.59, 15.44], [-11.83, 11.95, 17.13], [0.0, 1.2, 17.13], [0.0, 4.78, 18.82], [1.69, 3.59, 18.82], [1.69, 2.39, 20.51], [0.0, 1.2, 20.51], [0.0, 0.0, 22.2], [1.69, 3.59, 22.2], [1.69, 2.39, 23.89], [0.0, 1.2, 23.89], [-0.0, -0.0, 25.56], [1.69, 3.59, 25.59], [-11.81, 11.94, 27.27], [-0.01, 1.25, 27.26], [-10.23, 14.14, 28.6], [1.65, 3.54, 29.05], [-1.69, 2.12, 7.36], [-0.0, 5.9, 6.84], [-3.38, 4.78, 8.66], [-1.69, 3.61, 8.68], [-1.69, 2.38, 10.38], [0.0, 5.97, 10.37], [0.0, 4.78, 12.06], [-1.69, 3.59, 12.06], [-1.69, 2.39, 13.75], [0.0, 5.98, 13.75], [0.0, 4.78, 15.44], [-1.69, 3.59, 15.44], [-1.69, 2.39, 17.13], [0.0, 5.98, 17.13], [-3.38, 4.78, 18.82], [-1.69, 3.59, 18.82], [-1.69, 2.39, 20.51], [0.0, 5.98, 20.51], [0.0, 4.78, 22.2], [-1.69, 3.59, 22.2], [-1.69, 2.39, 23.89], [0.0, 5.98, 23.89], [-0.0, 4.77, 25.57], [-1.7, 3.59, 25.59], [-1.71, 2.42, 27.29], [-0.02, 6.02, 27.27], [-0.05, 4.53, 28.6], [-1.71, 3.5, 29.12], [2.85, 4.11, 50.83], [-11.4, 9.86, 50.48], [-0.37, 1.16, 49.89], [-10.09, 12.18, 49.5], [-5.08, 9.53, 49.37], [-8.01, 11.89, 49.52], [-7.71, 8.96, 48.53], [0.72, 6.59, 48.41], [-7.53, 6.04, 48.11], [-10.58, 8.49, 48.19], [-5.47, 5.65, 48.11], [0.76, 3.77, 47.56], [-1.77, 7.14, 47.41], [-12.67, 10.34, 47.32], [-4.46, 8.1, 46.88], [-0.95, 3.08, 46.63], [-5.0, 4.25, 46.64], [2.26, 3.83, 46.11], [-6.85, 9.56, 46.0], [-10.28, 11.56, 46.02], [-7.4, 12.34, 45.42], [-2.41, 5.2, 45.38], [-7.95, 8.34, 44.77], [-11.35, 10.32, 44.76], [-6.97, 6.49, 44.7], [0.24, 6.12, 44.26], [-3.78, 7.31, 44.13], [-0.24, 2.17, 44.09], [-5.62, 9.57, 43.43], [-3.01, 3.2, 43.37], [-5.48, 6.51, 43.27], [0.67, 4.66, 42.83], [-7.77, 11.41, 42.75], [2.71, 4.32, 42.73], [-10.59, 10.97, 42.1], [-2.14, 8.58, 42.1], [-10.36, 8.06, 41.49], [0.12, 0.96, 41.46], [-8.31, 7.71, 41.37], [-2.17, 5.85, 40.95], [-4.65, 9.18, 40.83], [-2.04, 2.8, 40.78], [-7.43, 10.2, 40.12], [-3.88, 5.09, 40.08], [-7.91, 6.25, 39.94], [-0.68, 5.89, 39.51], [-9.83, 11.61, 39.45], [0.3, 4.05, 39.43], [3.15, 4.84, 38.8], [-5.3, 7.22, 38.79], [-10.89, 10.41, 38.15], [-0.76, 2.84, 38.14], [-9.91, 8.56, 38.09], [-2.7, 8.2, 37.64], [-6.71, 9.38, 37.51], [-3.17, 4.25, 37.48], [-8.55, 11.65, 36.82], [-5.94, 5.27, 36.76], [-8.42, 8.59, 36.65], [-2.27, 6.74, 36.22], [-10.7, 13.48, 36.13], [-0.22, 6.56, 36.12], [-0.0, 3.6, 35.44], [-5.03, 10.6, 35.47], [-13.21, 9.92, 34.69], [-2.85, 3.19, 34.82], [-11.15, 9.56, 34.89], [-4.9, 7.91, 34.13], [-7.57, 11.12, 34.1], [-4.91, 4.98, 34.15], [-10.29, 11.95, 33.8], [-6.64, 7.09, 33.43], [-10.58, 8.26, 33.41], [-3.56, 8.16, 32.55], [0.6, 5.24, 33.09], [-2.74, 6.28, 32.17], [-3.35, 2.69, 31.7], [-7.88, 9.08, 32.09], [-0.38, 3.52, 32.56], [-3.99, 5.3, 30.76], [1.08, 2.18, 32.0], [-8.43, 11.74, 30.62], [2.83, 4.77, 31.64], [-10.1, 10.52, 30.54]], "largest_force_eV_per_A": 0.062}, "notes_on_the_results": {"warnings": ["Na₂S₅'s bare levels, and so the dipole, are those of its partly filled plane, and may be far from a real surface's. So may the line-up, where the crystals hardly bond.", "The joined cell has rearranged, moving an atom of Na in Na₂S₅ by 1.7 Å, and another search could end elsewhere.", "The crystals have begun to react or mix, and the values include that. These atoms have lost at least half of their shortest bonds to their own crystal, and are bonded to the other: 1 S of Na₂S₅ (from S to B)."]}, "run_times": ["structure search with the learned potential PET-MAD and D3 (252 atoms): 582 s on 16 vCPUs (Intel Xeon).", "r²SCAN+rVV10 potentials and edges of a bulk crystal in our DFT code, 2 runs (2 to 28 atoms): 4 to 12 s each on 16 vCPUs (AMD EPYC).", "HSE06 band edges of a bulk crystal in our DFT code (2 atoms): 8 s on 16 vCPUs (Intel Xeon).", "HSE06 band edges of a bulk crystal in our DFT code (28 atoms): 9 s on 60 vCPUs (AMD EPYC).", "r²SCAN+rVV10 relaxation of a slab in our DFT code, 3 runs (84 to 252 atoms): 91 to 1,225 s each on 16 vCPUs (AMD EPYC, Intel Xeon).", "r²SCAN+rVV10 single point of a slab in our DFT code, 3 runs (84 to 252 atoms): 66 to 313 s each on 16 vCPUs (AMD EPYC, Intel Xeon)."]}